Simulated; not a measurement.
{"material": "amorphous Si₇₆La₁₈Y₆ oxide", "family": "silicate, aluminate and oxynitride glasses", "design": {"Al": 0, "Mg": 0, "Sr": 0, "La": 18, "Y": 6, "Sc": 0, "Ta": 0, "Ti": 0, "nitrogen": 0}, "nominal_atomic_percent": {"Si": 26.39, "La": 6.25, "Y": 2.08, "O": 65.28}, "method": "One small cell of this glass, which a learned potential quenched from the melt. r²SCAN in the DFT code relaxed the atoms without spin, in a cell whose volume the potential had set, and HSE06 was run on the result. A gap lies between a cell's highest filled and lowest empty levels at Γ, so tail and defect states count. The formation energy is from the elements' crystals and O₂ and N₂ molecules, with no correction. The quench is many orders of magnitude faster than any real melt's, and the glass has no hydrogen or pores, so a deposited film may be denser or lighter. This composition may crystallise or unmix when it is really melted.", "check_against_measurements": "None of these values has been checked against measurements.", "atoms_in_the_cell": {"La": 5, "O": 51, "Si": 21, "Y": 1}, "shows_crystalline_order": false, "formation_energy_ev_per_atom": -3.078, "r2scan_gap_ev": 4.79, "hse06_gap_ev": 5.882, "relaxation": {"converged": true, "steps": 7, "energy_change_ev": -0.136, "largest_force_left_ev_per_angstrom": 0.039}, "structure_from_the_learned_potential": {"cubic_cell_side_angstrom": 10.524, "positions_angstrom": {"La": [[8.519, 1.233, 7.848], [1.902, 4.031, 2.515], [3.368, 4.185, 6.934], [1.855, 7.285, 9.639], [6.064, 9.514, 0.806]], "O": [[8.822, 1.132, 3.379], [5.809, 6.234, 4.139], [4.461, 1.774, 5.813], [6.622, 0.277, 5.485], [9.676, 3.153, 9.313], [5.55, 6.059, 6.882], [8.907, 7.582, 8.01], [3.33, 3.668, 4.538], [4.178, 9.891, 9.862], [6.667, 3.266, 1.52], [0.768, 5.32, 9.368], [5.234, 2.16, 3.36], [8.998, 2.268, 5.834], [0.477, 10.423, 4.232], [1.554, 10.254, 0.562], [10.427, 7.01, 5.908], [1.747, 1.427, 6.029], [3.563, 5.891, 2.761], [6.408, 5.702, 9.546], [2.713, 1.337, 3.674], [5.341, 7.949, 8.755], [2.794, 1.882, 8.436], [9.401, 3.204, 1.359], [3.864, 3.141, 1.315], [5.258, 1.101, 0.912], [8.386, 3.711, 3.575], [1.232, 2.618, 0.514], [4.783, 10.098, 7.232], [7.8, 9.8, 9.186], [1.82, 7.294, 1.415], [6.306, 1.734, 7.677], [9.448, 5.059, 7.495], [6.343, 8.309, 5.526], [9.696, 0.89, 0.13], [0.747, 5.329, 3.933], [10.12, 8.797, 10.041], [3.836, 5.691, 8.8], [0.989, 3.382, 7.505], [2.196, 5.833, 6.168], [6.441, 9.451, 3.047], [7.907, 6.268, 5.848], [8.031, 5.362, 1.31], [5.85, 6.762, 1.447], [9.801, 9.607, 2.009], [0.267, 0.809, 8.115], [0.355, 2.505, 3.989], [4.123, 8.159, 2.768], [7.837, 7.619, 0.008], [8.601, 9.298, 4.463], [2.824, 8.519, 8.057], [1.894, 7.602, 4.161]], "Si": [[5.274, 2.473, 1.756], [9.547, 10.199, 3.506], [9.198, 2.464, 4.276], [7.043, 6.253, 0.423], [2.636, 7.363, 2.767], [10.507, 4.304, 8.436], [8.081, 3.876, 1.984], [6.958, 9.486, 4.558], [1.426, 1.746, 7.593], [4.983, 6.737, 2.84], [10.201, 2.444, 0.202], [8.646, 8.459, 9.347], [6.395, 6.715, 5.604], [9.195, 6.506, 6.794], [4.232, 9.169, 8.412], [3.972, 2.221, 4.335], [5.271, 6.337, 8.514], [1.173, 6.394, 5.056], [1.297, 1.247, 4.509], [5.551, 0.837, 6.599], [10.504, 10.036, 0.585]], "Y": [[3.056, 1.244, 0.007]]}}, "structure_relaxed_by_dft": {"cubic_cell_side_angstrom": 10.524, "positions_angstrom": {"La": [[8.506, 1.245, 7.817], [1.89, 4.036, 2.527], [3.344, 4.189, 6.944], [1.756, 7.329, 9.646], [6.081, 9.531, 0.788]], "O": [[8.818, 1.158, 3.348], [5.842, 6.246, 4.137], [4.443, 1.76, 5.833], [6.642, 0.305, 5.534], [9.666, 3.145, 9.284], [5.592, 6.097, 6.874], [8.904, 7.544, 8.027], [3.331, 3.658, 4.53], [4.183, 9.889, 9.884], [6.652, 3.254, 1.556], [0.781, 5.297, 9.341], [5.245, 2.1, 3.386], [8.995, 2.258, 5.808], [0.476, 10.419, 4.162], [1.51, 10.229, 0.552], [10.447, 7.039, 5.917], [1.727, 1.381, 6.033], [3.578, 5.897, 2.808], [6.411, 5.704, 9.546], [2.719, 1.313, 3.685], [5.354, 7.957, 8.77], [2.792, 1.834, 8.432], [9.39, 3.207, 1.327], [3.856, 3.111, 1.364], [5.269, 1.101, 0.908], [8.422, 3.735, 3.566], [1.22, 2.586, 0.495], [4.763, 10.079, 7.237], [7.759, 9.774, 9.16], [1.864, 7.299, 1.435], [6.268, 1.723, 7.72], [9.475, 5.038, 7.451], [6.364, 8.338, 5.5], [9.65, 0.894, 0.134], [0.779, 5.388, 3.904], [10.085, 8.813, 10.024], [3.864, 5.68, 8.773], [0.992, 3.343, 7.496], [2.189, 5.828, 6.166], [6.481, 9.558, 3.048], [7.944, 6.288, 5.818], [8.022, 5.351, 1.304], [5.848, 6.753, 1.449], [9.744, 9.603, 1.989], [0.253, 0.783, 8.137], [0.374, 2.505, 3.983], [4.154, 8.17, 2.775], [7.831, 7.617, 0.021], [8.612, 9.354, 4.495], [2.824, 8.489, 8.096], [1.931, 7.652, 4.195]], "Si": [[5.262, 2.442, 1.795], [9.531, 10.22, 3.479], [9.215, 2.47, 4.261], [7.037, 6.253, 0.418], [2.668, 7.375, 2.789], [0.002, 4.279, 8.414], [8.081, 3.867, 1.981], [6.97, 9.544, 4.567], [1.412, 1.698, 7.6], [4.994, 6.74, 2.85], [10.191, 2.432, 0.169], [8.619, 8.451, 9.343], [6.426, 6.743, 5.596], [9.216, 6.494, 6.79], [4.221, 9.158, 8.435], [3.967, 2.199, 4.352], [5.281, 6.356, 8.507], [1.192, 6.432, 5.054], [1.301, 1.229, 4.505], [5.531, 0.834, 6.631], [10.463, 10.043, 0.574]], "Y": [[3.033, 1.237, 0.007]]}}, "run_times": ["a learned potential's quench at 7 K/ps in LAMMPS, 4 melts to a run, 4 runs (398 to 400 atoms): 4,195 to 4,269 s each on 4 vCPUs (AMD EPYC).", "a learned potential's quench of 6 small cells in LAMMPS (78 atoms): 276 s on 4 vCPUs (AMD EPYC).", "r²SCAN relaxation, 6 runs (78 to 83 atoms): 32 to 57 s each on 16 vCPUs (AMD EPYC, Intel Xeon).", "r²SCAN single point, 6 runs (78 to 83 atoms): 6 to 10 s each on 16 vCPUs (AMD EPYC, Intel Xeon).", "HSE06 single point, 6 runs (78 to 83 atoms): 13 to 20 s each on 16 vCPUs (AMD EPYC, Intel Xeon)."]}